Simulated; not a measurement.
{"formula": "Ca6PtAu", "space_group": "Amm2", "property": "plasma frequency and Fermi velocity", "method": {"name": "r²SCAN", "program": "The DFT code and BoltzTraP2 26.3.1", "known_error": "In our tests on 28 metals, its plasma frequencies missed the measured ones by 13% in the median and were mostly too high, most of all in the magnets Fe and FeSn, at 1.7 and 2.6 times the measured."}, "notes": ["BoltzTraP2 interpolated the bands from 1020 irreducible k-points. The sums over the Fermi surface are at 300 K, without spin–orbit coupling. The plasma frequency is Drude's, unscreened. All electrons are taken to have one mean free path λ, which isn't calculated. Correlations that make electrons heavier are left out."], "values": {"plasma_frequency_eV": 3.12, "rms_fermi_velocity_1e5_m_per_s": 4.1, "resistivity_times_mean_free_path_1e-16_ohm_m2": 22.4, "lowest_plasma_frequency_eV": 2.87, "highest_plasma_frequency_eV": 3.55, "resistivity_times_mean_free_path_along_best_axis_1e-16_ohm_m2": 17.9, "resistivity_times_mean_free_path_along_worst_axis_1e-16_ohm_m2": 25.9}, "structure": {"cell": {"a": 9.447, "b": 4.126, "c": 13.081}, "sites": [["Ca", "2a", 0, 0, 0], ["Ca", "2b", 0.5, 0, 0.1553], ["Ca", "4c", 0.1789, 0, 0.7323], ["Ca", "4c", 0.31, 0, 0.4337], ["Pt", "2a", 0, 0, 0.3409], ["Au", "2b", 0.5, 0, 0.8256]], "relaxed_in": "r²SCAN", "starting_structure": "a guess, made by putting other elements into another crystal's structure, and relaxing or resizing it with learned potentials"}, "ground_state": {"method": "r²SCAN", "program": "dft", "energy_above_hull_meV_per_atom": 11, "magnetic_order": "none"}, "notes_on_the_results": {"notes": ["The plasma frequency is 3.55 eV along c, 2.89 along a and 2.87 along b, with a root mean square of 3.12. On their own k-mesh, these sums have 0.71 states per eV and atom at the Fermi level.", "The resistivity times λ is 17.9 × 10⁻¹⁶ Ω m² along c, 25.4 along a and 25.9 along b, with a harmonic mean of 22.4."]}, "run_times": {"this_property": ["r²SCAN single point with band energies, 7 runs (8 atoms, 240 k-points): from 11 s (bands at 66 k-points) to 63 s (bands at 1,020 k-points) on 16 vCPUs (AMD EPYC), summing to 3.6 min.", "BoltzTraP2, band interpolation and Boltzmann transport, 4 runs (8 atoms, 7 bands): from 3 s (66 irreducible k-points) to 8 s (1,020 irreducible k-points) on 4 vCPUs (AMD EPYC), summing to 21 s.", "Together these used 60 vCPU-minutes."]}}